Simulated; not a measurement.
{"series": "Diffusion of Sb in place of Si, with one Si vacancy, along interfaces of NiSi2 (fluorite)", "what_changes": "the liner or cap", "about": "These values are gathered from the members' own records, and the series may have further members that aren't given here. A pair of members is compared in the methods that have both. The methods disagree on it if two put it in opposite orders, each by more than any stated margin, and it's otherwise too close to tell if one is within that margin. Signs are counted likewise. A percentage is null where the mean size is within the margin. Agreement between methods doesn't show that they're right.", "quantities": [{"quantity": "migration barrier in the easiest direction, in eV", "methods_and_checks": ["r²SCAN forms and saddles in the DFT code, from a learned potential's search, with the other methods as single points on those structures, scaled to their own lattices. They're at 0 K, with one defect in a small periodic cell. Each migration barrier counts from the lowest state in its own cell, so an interface that binds the mover can have a higher one than the crystal and still carry more. A migration barrier leaves out the cost of forming the defect. Antisites weren't sought beside a guest, while one of the host's own defects stands for any small group that was found with that atom less or more. Guests weren't tried inside the liner or cap. This sort missed its lab check, of activation energies along wires' interfaces. Differences between liners or caps were off by 0.39 eV, or 128% of their measured size. Real liners and caps are often amorphous, and ours are crystals. "], "members": [{"member": "coincidence interface of Si-terminated NiSi2(111) with O-terminated α-quartz SiO2(0001)", "note": "For Sb in place of Si, with one Si vacancy, at the interface: in this narrow cell it can travel through its periodic image, by a closed row of displaced atoms or by leaving a part of itself behind, which is no lone defect's route. Such forms, and the hops whose proposed paths do so, were set aside. At the interface a lone Si vacancy's lowest form has antisites in r²SCAN. Those weren't sought systematically beside the guest, so the pair may be only metastable, and its values don't compare with that vacancy's. The clean interface already has Ni on a site of the crystal's Si (4.9 Å from the plane). Sites here are named by their atoms in the clean cell. So a guest or vacancy in such an atom's place is really on the other sublattice, and its binding includes that antisite's removal, while the other element in its place restores the crystal's order.", "r²SCAN": 2.69, "PBEsol": 2.4, "RPBE": 2.31}, {"member": "coincidence interface of Si-terminated NiSi2(111) with Ti-terminated TiN(111)", "note": "For Sb in place of Si, with one Si vacancy, at the interface: its route along [-101] passes a form with an atom on another element's site, and such routes weren't sought systematically.", "r²SCAN": 2.63, "PBEsol": 2.46, "RPBE": 2.13}], "agreement": {"margin": 0.05, "all methods": {"on_each_member's_sign": {"agree": 2, "disagree": 0}, "on_each_pair's_order": {"agree": 0, "disagree": 1}}, "PBEsol against r²SCAN": {"on_each_member's_sign": {"agree": 2, "disagree": 0}, "on_each_pair's_order": {"agree": 0, "disagree": 1}, "mean_difference": -0.23, "mean_absolute_difference_as_percent_of_the_mean_size": 8.6, "mean_absolute_difference_in_changes_between_members_as_percent_of_their_mean_size": 200.0}, "RPBE against r²SCAN": {"on_each_member's_sign": {"agree": 2, "disagree": 0}, "on_each_pair's_order": {"agree": 1, "disagree": 0}, "mean_difference": -0.44, "mean_absolute_difference_as_percent_of_the_mean_size": 16.5, "mean_absolute_difference_in_changes_between_members_as_percent_of_their_mean_size": 200.0}}}, {"quantity": "segregation energy of the lowest state, in eV (negative where it's bound)", "methods_and_checks": ["r²SCAN forms and saddles in the DFT code, from a learned potential's search, with the other methods as single points on those structures, scaled to their own lattices. They're at 0 K, with one defect in a small periodic cell. Each migration barrier counts from the lowest state in its own cell, so an interface that binds the mover can have a higher one than the crystal and still carry more. A migration barrier leaves out the cost of forming the defect. Antisites weren't sought beside a guest, while one of the host's own defects stands for any small group that was found with that atom less or more. Guests weren't tried inside the liner or cap. This sort missed its lab check, of activation energies along wires' interfaces. Differences between liners or caps were off by 0.39 eV, or 128% of their measured size. Real liners and caps are often amorphous, and ours are crystals. "], "members": [{"member": "coincidence interface of Si-terminated NiSi2(111) with O-terminated α-quartz SiO2(0001)", "note": "For Sb in place of Si, with one Si vacancy, at the interface: in this narrow cell it can travel through its periodic image, by a closed row of displaced atoms or by leaving a part of itself behind, which is no lone defect's route. Such forms, and the hops whose proposed paths do so, were set aside. At the interface a lone Si vacancy's lowest form has antisites in r²SCAN. Those weren't sought systematically beside the guest, so the pair may be only metastable, and its values don't compare with that vacancy's. The clean interface already has Ni on a site of the crystal's Si (4.9 Å from the plane). Sites here are named by their atoms in the clean cell. So a guest or vacancy in such an atom's place is really on the other sublattice, and its binding includes that antisite's removal, while the other element in its place restores the crystal's order.", "r²SCAN": -1.14, "PBEsol": -1.18, "RPBE": -1.19}, {"member": "coincidence interface of Si-terminated NiSi2(111) with Ti-terminated TiN(111)", "note": "For Sb in place of Si, with one Si vacancy, at the interface: its route along [-101] passes a form with an atom on another element's site, and such routes weren't sought systematically.", "r²SCAN": -1.09, "PBEsol": -1.16, "RPBE": -1.15}], "agreement": {"margin": 0.05, "all methods": {"on_each_member's_sign": {"agree": 2, "disagree": 0}, "on_each_pair's_order": {"agree": 0, "disagree": 0, "too_close_to_tell": 1}}, "PBEsol against r²SCAN": {"on_each_member's_sign": {"agree": 2, "disagree": 0}, "on_each_pair's_order": {"agree": 0, "disagree": 0, "too_close_to_tell": 1}, "mean_difference": -0.055, "mean_absolute_difference_as_percent_of_the_mean_size": 4.9, "mean_absolute_difference_in_changes_between_members_as_percent_of_their_mean_size": null}, "RPBE against r²SCAN": {"on_each_member's_sign": {"agree": 2, "disagree": 0}, "on_each_pair's_order": {"agree": 0, "disagree": 0, "too_close_to_tell": 1}, "mean_difference": -0.055, "mean_absolute_difference_as_percent_of_the_mean_size": 4.9, "mean_absolute_difference_in_changes_between_members_as_percent_of_their_mean_size": null}}}, {"quantity": "migration barrier in the easiest direction less the perfect crystal's, in eV", "methods_and_checks": ["r²SCAN forms and saddles in the DFT code, from a learned potential's search, with the other methods as single points on those structures, scaled to their own lattices. They're at 0 K, with one defect in a small periodic cell. Each migration barrier counts from the lowest state in its own cell, so an interface that binds the mover can have a higher one than the crystal and still carry more. A migration barrier leaves out the cost of forming the defect. Antisites weren't sought beside a guest, while one of the host's own defects stands for any small group that was found with that atom less or more. Guests weren't tried inside the liner or cap. This sort missed its lab check, of activation energies along wires' interfaces. Differences between liners or caps were off by 0.39 eV, or 128% of their measured size. Real liners and caps are often amorphous, and ours are crystals. "], "members": [{"member": "coincidence interface of Si-terminated NiSi2(111) with O-terminated α-quartz SiO2(0001)", "note": "For Sb in place of Si, with one Si vacancy, at the interface: in this narrow cell it can travel through its periodic image, by a closed row of displaced atoms or by leaving a part of itself behind, which is no lone defect's route. Such forms, and the hops whose proposed paths do so, were set aside. At the interface a lone Si vacancy's lowest form has antisites in r²SCAN. Those weren't sought systematically beside the guest, so the pair may be only metastable, and its values don't compare with that vacancy's. The clean interface already has Ni on a site of the crystal's Si (4.9 Å from the plane). Sites here are named by their atoms in the clean cell. So a guest or vacancy in such an atom's place is really on the other sublattice, and its binding includes that antisite's removal, while the other element in its place restores the crystal's order.", "r²SCAN": 1.11, "PBEsol": 0.97, "RPBE": 0.95}, {"member": "coincidence interface of Si-terminated NiSi2(111) with Ti-terminated TiN(111)", "note": "For Sb in place of Si, with one Si vacancy, at the interface: its route along [-101] passes a form with an atom on another element's site, and such routes weren't sought systematically.", "r²SCAN": 1.04, "PBEsol": 1.03, "RPBE": 0.77}], "agreement": {"margin": 0.05, "all methods": {"on_each_member's_sign": {"agree": 2, "disagree": 0}, "on_each_pair's_order": {"agree": 0, "disagree": 1}}, "PBEsol against r²SCAN": {"on_each_member's_sign": {"agree": 2, "disagree": 0}, "on_each_pair's_order": {"agree": 0, "disagree": 1}, "mean_difference": -0.075, "mean_absolute_difference_as_percent_of_the_mean_size": 7.0, "mean_absolute_difference_in_changes_between_members_as_percent_of_their_mean_size": 185.7}, "RPBE against r²SCAN": {"on_each_member's_sign": {"agree": 2, "disagree": 0}, "on_each_pair's_order": {"agree": 1, "disagree": 0}, "mean_difference": -0.215, "mean_absolute_difference_as_percent_of_the_mean_size": 20.0, "mean_absolute_difference_in_changes_between_members_as_percent_of_their_mean_size": 157.1}}}, {"quantity": "activation energy of that mover's dilute flux in the easiest direction less the perfect crystal's, in eV (with the segregation energy counted)", "methods_and_checks": ["r²SCAN forms and saddles in the DFT code, from a learned potential's search, with the other methods as single points on those structures, scaled to their own lattices. They're at 0 K, with one defect in a small periodic cell. Each migration barrier counts from the lowest state in its own cell, so an interface that binds the mover can have a higher one than the crystal and still carry more. A migration barrier leaves out the cost of forming the defect. Antisites weren't sought beside a guest, while one of the host's own defects stands for any small group that was found with that atom less or more. Guests weren't tried inside the liner or cap. This sort missed its lab check, of activation energies along wires' interfaces. Differences between liners or caps were off by 0.39 eV, or 128% of their measured size. Real liners and caps are often amorphous, and ours are crystals. "], "members": [{"member": "coincidence interface of Si-terminated NiSi2(111) with O-terminated α-quartz SiO2(0001)", "note": "For Sb in place of Si, with one Si vacancy, at the interface: in this narrow cell it can travel through its periodic image, by a closed row of displaced atoms or by leaving a part of itself behind, which is no lone defect's route. Such forms, and the hops whose proposed paths do so, were set aside. At the interface a lone Si vacancy's lowest form has antisites in r²SCAN. Those weren't sought systematically beside the guest, so the pair may be only metastable, and its values don't compare with that vacancy's. The clean interface already has Ni on a site of the crystal's Si (4.9 Å from the plane). Sites here are named by their atoms in the clean cell. So a guest or vacancy in such an atom's place is really on the other sublattice, and its binding includes that antisite's removal, while the other element in its place restores the crystal's order.", "r²SCAN": -0.03, "PBEsol": -0.21, "RPBE": -0.24}, {"member": "coincidence interface of Si-terminated NiSi2(111) with Ti-terminated TiN(111)", "note": "For Sb in place of Si, with one Si vacancy, at the interface: its route along [-101] passes a form with an atom on another element's site, and such routes weren't sought systematically.", "r²SCAN": -0.05, "PBEsol": -0.13, "RPBE": -0.38}], "agreement": {"margin": 0.05, "all methods": {"on_each_member's_sign": {"agree": 0, "disagree": 0, "too_close_to_tell": 2}, "on_each_pair's_order": {"agree": 0, "disagree": 1}}, "PBEsol against r²SCAN": {"on_each_member's_sign": {"agree": 0, "disagree": 0, "too_close_to_tell": 2}, "on_each_pair's_order": {"agree": 0, "disagree": 0, "too_close_to_tell": 1}, "mean_difference": -0.13, "mean_absolute_difference_as_percent_of_the_mean_size": null, "mean_absolute_difference_in_changes_between_members_as_percent_of_their_mean_size": null}, "RPBE against r²SCAN": {"on_each_member's_sign": {"agree": 0, "disagree": 0, "too_close_to_tell": 2}, "on_each_pair's_order": {"agree": 0, "disagree": 0, "too_close_to_tell": 1}, "mean_difference": -0.27, "mean_absolute_difference_as_percent_of_the_mean_size": null, "mean_absolute_difference_in_changes_between_members_as_percent_of_their_mean_size": null}}}]}